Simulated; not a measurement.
{"material": "P-4m2 InGaAs₂(100) [zincblende (110)] on I-42d CuInTe₂(001)", "family": "junctions of semiconductors and insulators", "design": {"substrate": "CuInTe2", "film": "InGaAs2", "fit": 1}, "method": "One abrupt interface between two stoichiometric slabs in vacuum, at 0 K, with the film strained to the substrate. Indices are on the axes of each space group's standard setting. Each crystal was relaxed beforehand in r²SCAN+rVV10 in VASP. The learned potential PET-MAD ranked its faces and endings, and with D3 chose the arrangement, and but for magnetic metals and some other magnets set the film's thinning and inner displacements and each slab's far face, which DFT holds as they are. r²SCAN+rVV10 in our DFT code (PAW, 480 eV, dipole correction) relaxed up to 6 Å on each side of the interface, and the same atoms of each slab alone, for up to three pairs of endings. The values are those of the pair with the highest work of separation less the cost of its two cuts, which is the potential's less what the bare slabs gain in DFT. Band edges are those of the unstrained bulk crystals in HSE06, plus any spin–orbit shift from r²SCAN in VASP, lined up by the atoms' potentials in each slab's middle, and followed to the interface along any field there.", "check_against_measurements": {"summary": "The valence offsets were compared with published measurements on 103 pairs, whatever face was measured, and the conduction offsets on 40, many of them derived from measured gaps. They were 0.91 and 0.93 eV off (root mean square). Half of the valence offsets were within 0.38 eV, but 19 missed by over 1 eV, and the worst by 3.9 eV. Sorted afterwards, those with a face that is said to be made neutral by a partly filled plane, or with a warning of a field, did no better than predicting no change, and those with a gap of over 6 eV were about 1.2 eV off. The work and the dipole are unchecked. About a fifth of the library was added after this comparison: most of its magnets, ordered alloys and semimetals, every crystal of over 24 atoms, and those with Pr, Nd or a noble gas.", "properties": {"valence offset": {"bar": "missed, with a mean error in a change of 0.92 eV, against a bar of 0.35 and 1.76 for predicting no change", "least_change_taken_as_resolved": "0.95 eV"}, "conduction offset": {"bar": "missed, with a mean error in a change of 0.70 eV, against a bar of 0.35 and 1.42 for predicting no change", "least_change_taken_as_resolved": "0.95 eV"}}}, "known_limit": "Our DFT code often warns that a k-mesh, which is shifted off Γ, lacks the crystal's symmetry. For 107 bulk crystals with that warning, the HSE06 gaps were within 0.1 eV of VASP's. Its effect on the slabs is untested.", "warnings": ["Under this face, InGaAs₂'s ordered cell has planes with unlike shares of In and Ga, where a random alloy's are alike. So its bare levels and the values belong to this ordering and ending, and needn't be the alloy's.", "InGaAs₂ is a small ordered cell, which stands for a crystal whose mixed atoms are usually disordered. Its gap and band edges may differ from a random one's by a few tenths of an eV.", "Nothing tests how far the two crystals would react in time, or whether this interface could be grown. Other faces, endings or oxygen contents can give very different values."], "caution": "Some of these results are doubtful; see the notes after them.", "substrate": {"formula": "CuInTe2", "space_group": "I-42d", "lattice_lengths_A": [6.209, 6.209, 12.407], "face": "(001)", "cells_in_the_ending": 1, "outer_planes_before_relaxing": "Te, CuIn at 1.6 Å (the cut goes through a plane of Te₂, and leaves it partly filled, with Te)", "on_the_relaxed_bare_face": "each element's outermost atom lies at a depth of 0.0 Å for Te, 2.0 Å for Cu and 2.1 Å for In", "hse06_gap_eV": 0.83, "r2scan_rvv10_gap_without_spin_orbit_coupling_eV": 0.46, "spin_orbit_coupling_included": true, "bare_ionisation_energy_eV": 5.65, "bare_electron_affinity_eV": 4.81}, "film": {"formula": "InGaAs2", "space_group": "P-4m2", "lattice_lengths_A": [4.129, 4.129, 5.929], "face": "(100)", "cells_in_the_ending": 1, "outer_planes_before_relaxing": "InAs, GaAs at 2.1 Å", "on_the_relaxed_bare_face": "each element's outermost atom lies at a depth of 0.0 Å for As, 0.6 Å for In and 2.1 Å for Ga", "note": "The lattice lengths are the unstrained crystal's, and the bare levels the strained film's.", "hse06_gap_eV": 0.56, "r2scan_rvv10_gap_without_spin_orbit_coupling_eV": 0.33, "spin_orbit_coupling_included": true, "bare_ionisation_energy_eV": 5.05, "bare_electron_affinity_eV": 4.49}, "fit": "3 cells of InGaAs₂(100) on 2 of CuInTe₂(001), with [001] along [100], in 77.1 Å² and 136 atoms; the film is strained by +4.7% and +0.3% in the plane and −1.8% along its normal", "values": {"valence_offset_eV": -0.22, "conduction_offset_eV": -0.49, "work_of_separation_J_per_m2": 0.75, "shortest_distance_across_A": 2.48, "interface_dipole_eV": -0.82, "alignment": "staggered (type II), with the lower conduction edge in InGaAs₂ and the higher valence edge in CuInTe₂"}, "standard_errors": {"valence_offset_eV": 0.2, "conduction_offset_eV": 0.2, "interface_dipole_eV": 0.24, "shortest_distance_across_A": 0.05}, "definitions": {"valence_offset_eV": "The film's valence edge less the substrate's.", "conduction_offset_eV": "The film's conduction edge less the substrate's.", "work_of_separation_J_per_m2": "The energy to part the interface into two relaxed slabs, with the film still strained.", "shortest_distance_across_A": "The shortest distance between an atom of the substrate and one of the film.", "interface_dipole_eV": "How far joining raises the film's levels against the substrate's, from where a common vacuum level puts them.", "standard_errors": "Rough allowances for tied endings, a field in a slab, charge in r²SCAN's bands or a semimetal's gap on the k-mesh. They aren't statistical, and leave out the method's own error."}, "search": ["the learned potential PET-MAD, with D3's dispersion, relaxed 64 placings of 2 pairs of endings, and has a work of separation of 0.71 J/m² for this one", "CuInTe₂ ends, before relaxing and in one cell of its face, in Te, CuIn at 1.6 Å (the cut goes through a plane of Te₂, and leaves it partly filled, with Te)", "InGaAs₂ ends, before relaxing and in one cell of its face, in InAs, GaAs at 2.1 Å", "InGaAs₂'s indices are on its ordered cell's axes, and its (100) is the (110) face of its parent zincblende"], "other_endings": ["in the same DFT with InGaAs₂ ending in GaAs, InAs at 2.1 Å, which ranks 0.00 J/m² behind: valence offset −0.17 eV, conduction offset −0.44 eV, dipole −0.57 eV and work of separation 0.75 J/m², with a bare ionisation energy of 5.25 eV for InGaAs₂ and As–Cu nearest across (its joined cell's furthest atom, of Te, moved 0.91 Å; less sure, for charge in r²SCAN's own bands)", "another pair of endings ties with the first, in this ranking or in the potential's alone, so its values could have come first"], "bonding": "shortest distance across 2.48 Å (As–Cu, the film's atom first); contacts within 1.17 times their covalent radii and 0.7 Å of both atoms' shortest: As–Cu 1.3 per nm² at 2.48 Å, As–Te 2.6 per nm² at 2.59–2.67 Å, In–In 2.6 per nm² at 2.78–2.87 Å, In–Te 1.3 per nm² at 3.22 Å", "structure": {"cell_A": [[6.209, 0.0, 0.0], [0.0, 12.418, 0.0], [0.0, 0.0, 64.0]], "symbols": "Te Cu In Te Te Cu In Te Te Cu In Te Te Cu In Te Te Cu In Te Te Cu In Te Te Cu In Te Te Cu In Te Te Cu In Te Te Cu In Te Te Cu In Te Te Cu In Te Te Cu In Te Te Cu In Te Te Cu In Te Te Cu In Te Ga As In As Ga As In As Ga As In As Ga As In As Ga As In As Ga As In As Ga As In As Ga As In As Ga As In As Ga As In As Ga As In As Ga As In As Ga As In As Ga As In As Ga As In As Ga As In As Ga As In As Ga As In As", "substrate_atoms": 64, "positions_from_the_learned_potential_A": [[1.67, 4.45, 7.55], [0.49, 3.67, 9.57], [2.63, 5.71, 9.66], [4.74, 4.44, 11.03], [1.56, 1.75, 10.98], [3.12, 3.09, 12.55], [0.0, 6.25, 12.6], [4.44, 1.55, 14.13], [1.76, 4.66, 14.13], [3.1, 6.21, 15.68], [6.21, 3.1, 15.68], [1.55, 1.34, 17.23], [4.66, 4.87, 17.23], [6.21, 6.21, 18.78], [3.1, 3.1, 18.78], [1.34, 4.66, 20.33], [4.87, 1.55, 20.33], [6.21, 3.1, 21.88], [3.1, 6.21, 21.88], [4.66, 4.44, 23.43], [1.55, 1.76, 23.43], [3.1, 3.1, 24.98], [6.21, 6.21, 24.98], [4.44, 1.55, 26.54], [1.76, 4.66, 26.54], [3.1, 6.21, 28.01], [0.12, 2.92, 28.05], [1.55, 1.39, 29.92], [4.67, 4.73, 29.35], [5.97, 0.12, 31.46], [2.64, 3.88, 31.16], [4.35, 1.93, 32.43], [1.67, 10.66, 7.55], [0.49, 9.88, 9.57], [2.63, 11.92, 9.66], [4.74, 10.65, 11.03], [1.56, 7.95, 10.98], [3.12, 9.3, 12.55], [0.0, 0.04, 12.6], [4.44, 7.76, 14.13], [1.76, 10.87, 14.13], [3.1, 12.42, 15.68], [6.21, 9.31, 15.68], [1.55, 7.55, 17.23], [4.66, 11.08, 17.23], [6.21, 12.42, 18.78], [3.1, 9.31, 18.78], [1.34, 10.87, 20.33], [4.87, 7.76, 20.33], [6.21, 9.31, 21.88], [3.1, 12.42, 21.88], [4.66, 10.65, 23.43], [1.55, 7.97, 23.43], [3.1, 9.31, 24.98], [6.21, 12.42, 24.98], [4.44, 7.76, 26.54], [1.76, 10.87, 26.54], [3.05, 0.04, 28.18], [0.0, 9.32, 28.11], [1.79, 7.7, 29.6], [4.7, 11.12, 29.69], [6.13, 6.38, 30.5], [3.2, 9.49, 31.44], [4.62, 7.08, 32.35], [4.47, 11.42, 55.71], [3.34, 9.35, 56.45], [1.77, 9.36, 54.3], [0.12, 11.43, 54.12], [4.84, 11.43, 52.11], [3.41, 9.36, 52.17], [1.75, 9.36, 50.11], [0.09, 11.43, 50.11], [4.85, 11.44, 48.08], [3.44, 9.38, 48.08], [1.75, 9.36, 46.06], [0.09, 11.43, 46.05], [4.85, 11.44, 44.03], [3.44, 9.38, 44.03], [1.75, 9.36, 42.0], [0.09, 11.43, 42.0], [4.85, 11.44, 39.97], [3.44, 9.38, 39.97], [1.8, 9.39, 37.89], [0.1, 11.41, 37.92], [4.96, 11.47, 35.82], [3.51, 9.39, 35.83], [1.79, 9.61, 33.83], [0.11, 11.56, 33.7], [4.47, 3.15, 55.71], [3.34, 1.07, 56.45], [1.77, 1.08, 54.3], [0.12, 3.15, 54.12], [4.84, 3.15, 52.11], [3.41, 1.08, 52.17], [1.75, 1.08, 50.11], [0.09, 3.15, 50.11], [4.85, 3.16, 48.08], [3.44, 1.1, 48.08], [1.75, 1.08, 46.06], [0.09, 3.15, 46.05], [4.85, 3.16, 44.03], [3.44, 1.1, 44.03], [1.75, 1.08, 42.0], [0.09, 3.15, 42.0], [4.85, 3.16, 39.97], [3.44, 1.1, 39.97], [1.7, 1.06, 38.0], [0.12, 3.19, 37.98], [4.81, 3.17, 36.05], [3.49, 1.07, 36.07], [1.78, 1.14, 34.12], [6.17, 3.12, 34.01], [4.47, 7.28, 55.71], [3.34, 5.21, 56.45], [1.77, 5.22, 54.3], [0.12, 7.29, 54.12], [4.84, 7.29, 52.11], [3.41, 5.22, 52.17], [1.75, 5.22, 50.11], [0.09, 7.29, 50.11], [4.85, 7.3, 48.08], [3.44, 5.24, 48.08], [1.75, 5.22, 46.06], [0.09, 7.29, 46.05], [4.85, 7.3, 44.03], [3.44, 5.24, 44.03], [1.75, 5.22, 42.0], [0.09, 7.29, 42.0], [4.85, 7.3, 39.97], [3.44, 5.24, 39.97], [1.77, 5.25, 37.91], [0.11, 7.31, 37.97], [4.84, 7.27, 36.0], [3.38, 5.21, 35.77], [1.75, 5.23, 33.55], [0.27, 7.39, 34.12]], "relaxed_positions_A": [[1.67, 4.45, 7.55], [0.49, 3.67, 9.57], [2.63, 5.71, 9.66], [4.74, 4.44, 11.03], [1.56, 1.75, 10.98], [3.12, 3.09, 12.55], [0.0, 6.25, 12.6], [4.44, 1.55, 14.13], [1.76, 4.66, 14.13], [3.1, 6.21, 15.68], [6.21, 3.1, 15.68], [1.55, 1.34, 17.23], [4.66, 4.87, 17.23], [6.21, 6.21, 18.78], [3.1, 3.1, 18.78], [1.34, 4.66, 20.33], [4.87, 1.55, 20.33], [6.21, 3.1, 21.88], [3.1, 6.21, 21.88], [4.66, 4.44, 23.43], [1.55, 1.76, 23.43], [3.1, 3.1, 24.98], [6.21, 6.21, 24.98], [4.44, 1.55, 26.54], [1.76, 4.66, 26.54], [3.11, 6.22, 27.99], [0.12, 2.92, 28.06], [1.57, 1.39, 29.93], [4.66, 4.75, 29.35], [5.95, 0.11, 31.43], [2.68, 3.87, 31.17], [4.37, 1.92, 32.42], [1.67, 10.66, 7.55], [0.49, 9.88, 9.57], [2.63, 11.92, 9.66], [4.74, 10.65, 11.03], [1.56, 7.95, 10.98], [3.12, 9.3, 12.55], [0.0, 0.04, 12.6], [4.44, 7.76, 14.13], [1.76, 10.87, 14.13], [3.1, 12.42, 15.68], [6.21, 9.31, 15.68], [1.55, 7.55, 17.23], [4.66, 11.08, 17.23], [6.21, 12.42, 18.78], [3.1, 9.31, 18.78], [1.34, 10.87, 20.33], [4.87, 7.76, 20.33], [6.21, 9.31, 21.88], [3.1, 12.42, 21.88], [4.66, 10.65, 23.43], [1.55, 7.97, 23.43], [3.1, 9.31, 24.98], [6.21, 12.42, 24.98], [4.44, 7.76, 26.54], [1.76, 10.87, 26.54], [3.05, 0.05, 28.17], [0.01, 9.3, 28.12], [1.78, 7.67, 29.6], [4.69, 11.11, 29.69], [6.12, 6.37, 30.54], [3.19, 9.47, 31.42], [4.64, 7.09, 32.38], [4.47, 11.43, 55.72], [3.35, 9.36, 56.47], [1.77, 9.36, 54.31], [0.12, 11.43, 54.14], [4.84, 11.43, 52.13], [3.41, 9.36, 52.19], [1.75, 9.36, 50.13], [0.1, 11.43, 50.13], [4.86, 11.45, 48.1], [3.44, 9.38, 48.1], [1.75, 9.36, 46.07], [0.1, 11.43, 46.07], [4.86, 11.45, 44.04], [3.44, 9.38, 44.04], [1.75, 9.36, 42.02], [0.1, 11.43, 42.02], [4.86, 11.45, 39.99], [3.44, 9.38, 39.99], [1.81, 9.39, 37.89], [0.09, 11.41, 37.94], [4.95, 11.48, 35.83], [3.51, 9.39, 35.84], [1.8, 9.64, 33.82], [0.08, 11.56, 33.69], [4.47, 3.15, 55.72], [3.35, 1.08, 56.47], [1.77, 1.08, 54.31], [0.12, 3.15, 54.14], [4.84, 3.15, 52.13], [3.41, 1.09, 52.19], [1.75, 1.08, 50.13], [0.1, 3.15, 50.13], [4.86, 3.17, 48.1], [3.44, 1.1, 48.1], [1.75, 1.08, 46.07], [0.1, 3.15, 46.07], [4.86, 3.17, 44.04], [3.44, 1.1, 44.04], [1.75, 1.08, 42.02], [0.1, 3.15, 42.02], [4.86, 3.17, 39.99], [3.44, 1.1, 39.99], [1.69, 1.07, 38.02], [0.11, 3.19, 38.0], [4.8, 3.16, 36.06], [3.46, 1.08, 36.09], [1.75, 1.13, 34.13], [6.15, 3.12, 34.0], [4.47, 7.29, 55.72], [3.35, 5.22, 56.47], [1.77, 5.22, 54.31], [0.12, 7.29, 54.14], [4.84, 7.29, 52.13], [3.41, 5.22, 52.19], [1.75, 5.22, 50.13], [0.1, 7.29, 50.13], [4.86, 7.31, 48.1], [3.44, 5.24, 48.1], [1.75, 5.22, 46.07], [0.1, 7.29, 46.07], [4.86, 7.31, 44.04], [3.44, 5.24, 44.04], [1.75, 5.22, 42.02], [0.1, 7.29, 42.02], [4.86, 7.31, 39.99], [3.44, 5.24, 39.99], [1.78, 5.25, 37.9], [0.12, 7.31, 38.0], [4.85, 7.26, 36.01], [3.38, 5.21, 35.77], [1.76, 5.25, 33.51], [0.29, 7.4, 34.15]], "largest_force_eV_per_A": 0.019}, "notes_on_the_results": {"warnings": ["CuInTe₂'s bare levels, and so the dipole, are those of its partly filled plane, and may be far from a real surface's. So may the line-up, where the crystals hardly bond.", "In r²SCAN's narrower gaps the two crystals' bands overlap, so charge that passes between them may make the offsets too small."]}, "run_times": ["structure search with the learned potential PET-MAD and D3 (136 atoms): 289 s on 16 vCPUs (AMD EPYC).", "r²SCAN+rVV10 potentials and edges of a bulk crystal in our DFT code, 2 runs (4 to 8 atoms): 6 to 7 s each on 16 vCPUs (AMD EPYC).", "HSE06 band edges of a bulk crystal in our DFT code, 2 runs (4 to 8 atoms): 7 to 14 s each on 16 vCPUs (AMD EPYC).", "r²SCAN+rVV10 relaxation of a slab in our DFT code, 5 runs (64 to 136 atoms): 75 to 1,921 s each on 16 vCPUs (AMD EPYC, Intel Xeon).", "r²SCAN+rVV10 single point of a slab in our DFT code, 5 runs (64 to 136 atoms): 44 to 338 s each on 16 vCPUs (AMD EPYC, Intel Xeon)."]}